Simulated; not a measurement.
{"material": "amorphous Mg₅₅Si₃₂Al₁₃ oxide", "family": "silicate, aluminate and oxynitride glasses", "design": {"Al": 13, "Mg": 55, "Sr": 0, "La": 0, "Y": 0, "Sc": 0, "Ta": 0, "Ti": 0, "nitrogen": 0}, "nominal_atomic_percent": {"Mg": 23.06, "Si": 13.42, "Al": 5.45, "O": 58.07}, "method": "One small cell of this glass, which a learned potential quenched from the melt. r²SCAN in the DFT code relaxed the atoms without spin, in a cell whose volume the potential had set, and HSE06 was run on the result. A gap lies between a cell's highest filled and lowest empty levels at Γ, so tail and defect states count. The formation energy is from the elements' crystals and O₂ and N₂ molecules, with no correction. The quench is many orders of magnitude faster than any real melt's, and the glass has no hydrogen or pores, so a deposited film may be denser or lighter. This composition may crystallise or unmix when it is really melted.", "check_against_measurements": "None of these values has been checked against measurements.", "atoms_in_the_cell": {"Al": 4, "Mg": 18, "O": 46, "Si": 11}, "shows_crystalline_order": false, "formation_energy_ev_per_atom": -2.931, "r2scan_gap_ev": 4.267, "hse06_gap_ev": 5.339, "relaxation": {"converged": true, "steps": 6, "energy_change_ev": -0.079, "largest_force_left_ev_per_angstrom": 0.038}, "structure_from_the_learned_potential": {"cubic_cell_side_angstrom": 9.88, "positions_angstrom": {"Al": [[4.112, 9.872, 2.578], [9.391, 3.142, 1.861], [6.367, 6.515, 9.27], [6.091, 1.547, 4.452]], "Mg": [[5.798, 7.844, 3.497], [1.088, 2.94, 6.63], [7.317, 5.156, 3.539], [7.336, 1.106, 6.752], [8.928, 4.748, 9.153], [2.326, 2.621, 0.142], [7.094, 9.536, 9.409], [2.282, 0.577, 5.194], [3.618, 8.195, 8.96], [0.715, 0.221, 2.607], [3.532, 5.364, 8.232], [2.282, 7.95, 3.112], [6.604, 3.496, 0.794], [4.185, 1.104, 7.244], [8.799, 7.279, 1.347], [6.567, 4.638, 7.167], [4.177, 6.202, 1.559], [2.027, 5.548, 4.465]], "O": [[5.903, 3.125, 3.722], [0.018, 5.829, 0.6], [3.611, 7.078, 7.341], [1.821, 8.837, 9.016], [9.447, 4.918, 7.319], [0.515, 1.219, 5.511], [2.542, 0.058, 3.368], [2.192, 6.107, 2.289], [3.035, 7.21, 4.758], [5.504, 7.875, 5.554], [4.675, 4.114, 1.592], [3.446, 9.411, 6.274], [3.003, 2.232, 6.022], [1.292, 1.036, 0.845], [8.159, 7.935, 5.602], [5.458, 5.772, 3.291], [3.594, 4.152, 4.236], [7.829, 1.383, 4.852], [1.044, 2.359, 8.441], [5.57, 0.132, 3.56], [2.398, 4.824, 9.742], [0.376, 8.462, 3.88], [3.977, 2.232, 8.895], [2.173, 4.599, 6.249], [9.242, 0.323, 9.14], [9.876, 6.071, 4.855], [6.945, 4.827, 9.22], [4.679, 4.338, 6.848], [8.431, 2.357, 7.594], [6.679, 6.667, 7.515], [7.531, 4.987, 5.469], [4.078, 1.21, 1.372], [5.629, 1.635, 6.117], [0.19, 8.71, 1.269], [7.997, 7.088, 3.206], [7.266, 7.713, 0.265], [4.656, 6.551, 9.607], [9.549, 1.815, 3.02], [4.193, 8.128, 2.237], [7.028, 9.244, 7.451], [8.967, 2.89, 0.168], [1.137, 3.771, 1.82], [9.64, 3.536, 5.027], [4.886, 9.684, 9.045], [6.443, 1.581, 0.149], [7.982, 4.078, 2.162]], "Si": [[4.851, 1.242, 9.843], [9.406, 1.947, 8.791], [3.833, 7.871, 5.988], [9.094, 4.91, 5.786], [6.848, 7.936, 6.558], [1.44, 5.217, 1.107], [9.099, 7.489, 4.369], [0.776, 9.601, 0.036], [3.534, 3.763, 5.877], [9.3, 1.956, 4.624], [4.868, 4.216, 3.176]]}}, "structure_relaxed_by_dft": {"cubic_cell_side_angstrom": 9.88, "positions_angstrom": {"Al": [[4.117, 9.868, 2.582], [9.391, 3.135, 1.855], [6.362, 6.512, 9.267], [6.091, 1.534, 4.461]], "Mg": [[5.77, 7.846, 3.509], [1.078, 2.938, 6.636], [7.32, 5.188, 3.534], [7.375, 1.091, 6.734], [8.946, 4.762, 9.127], [2.351, 2.626, 0.165], [7.086, 9.545, 9.393], [2.273, 0.557, 5.208], [3.642, 8.218, 8.943], [0.734, 0.233, 2.608], [3.497, 5.368, 8.231], [2.284, 7.954, 3.094], [6.622, 3.476, 0.801], [4.199, 1.102, 7.245], [8.814, 7.313, 1.317], [6.546, 4.619, 7.164], [4.157, 6.195, 1.552], [2.018, 5.565, 4.481]], "O": [[5.868, 3.095, 3.709], [0.0, 5.825, 0.621], [3.61, 7.077, 7.339], [1.877, 8.909, 9.045], [9.458, 4.934, 7.292], [0.508, 1.206, 5.514], [2.546, 0.048, 3.374], [2.174, 6.115, 2.289], [3.038, 7.217, 4.748], [5.506, 7.877, 5.551], [4.645, 4.123, 1.595], [3.467, 9.412, 6.273], [2.996, 2.239, 6.031], [1.285, 1.075, 0.871], [8.162, 7.904, 5.611], [5.457, 5.762, 3.284], [3.573, 4.166, 4.235], [7.835, 1.389, 4.841], [1.052, 2.376, 8.45], [5.57, 0.113, 3.569], [2.376, 4.823, 9.755], [0.377, 8.449, 3.892], [3.991, 2.232, 8.907], [2.168, 4.613, 6.257], [9.262, 0.332, 9.149], [9.847, 6.039, 4.798], [6.95, 4.823, 9.226], [4.657, 4.327, 6.848], [8.439, 2.356, 7.596], [6.664, 6.65, 7.513], [7.516, 4.939, 5.457], [4.067, 1.193, 1.366], [5.656, 1.624, 6.132], [0.234, 8.716, 1.276], [7.989, 7.112, 3.183], [7.269, 7.719, 0.248], [4.652, 6.544, 9.606], [9.55, 1.807, 3.016], [4.194, 8.125, 2.23], [7.037, 9.241, 7.442], [8.958, 2.908, 0.159], [1.137, 3.772, 1.84], [9.654, 3.521, 5.038], [4.915, 9.694, 9.035], [6.434, 1.573, 0.173], [7.979, 4.068, 2.186]], "Si": [[4.852, 1.234, 9.848], [9.417, 1.95, 8.796], [3.831, 7.87, 5.99], [9.085, 4.896, 5.771], [6.842, 7.93, 6.561], [1.42, 5.21, 1.12], [9.088, 7.488, 4.357], [0.802, 9.635, 0.052], [3.511, 3.768, 5.876], [9.309, 1.949, 4.611], [4.855, 4.211, 3.18]]}}, "run_times": ["a learned potential's quench at 7 K/ps in LAMMPS, 4 melts to a run, 4 runs (398 to 403 atoms): 3,314 to 5,033 s each on 4 vCPUs (AMD EPYC, Intel Xeon).", "a learned potential's quench of 6 small cells in LAMMPS (81 atoms): 218 s on 4 vCPUs (AMD EPYC).", "r²SCAN relaxation, 6 runs (79 to 81 atoms): 14 to 53 s each on 16 vCPUs (AMD EPYC, Intel Xeon).", "r²SCAN single point, 6 runs (79 to 81 atoms): 5 to 16 s each on 16 vCPUs (AMD EPYC, Intel Xeon).", "HSE06 single point, 6 runs (79 to 81 atoms): 11 to 43 s each on 16 vCPUs (AMD EPYC, Intel Xeon)."]}